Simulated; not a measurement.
{"formula": "Cm2SeCl4", "space_group": "C2/c", "property": "effective masses", "method": {"name": "r²SCAN+rVV10 without spin–orbit coupling or phonons, as the bare bands' conductivity masses, averaged over each edge's carriers at 300 K", "program": "The DFT code and BoltzTraP2 26.3.1", "known_error": "We have no test on magnets or on bands as narrow as its electrons', whose masses depend strongly on the functional, and whose real carriers often hop as small polarons."}, "notes": ["A carrier's mass is the harmonic mean over directions.", "The distance to the next band is the least at one k-point, among the states within 0.1 eV of the edge.", "The moments are held in their order, which a real crystal may have lost at 300 K. Another order, even of nearly the same energy, can halve or double a heavy mass.", "Values are capped at 50 mₑ. A heavier mass is only rough, and the interpolation's noise can make it far too light.", "In reality an actinide's 5f bands are much changed by spin–orbit coupling and by correlation, which are left out, so the figures for any edge that is made of them are only a rough guide.", "Coordinates of k are in the reciprocal axes of the conventional cell.", "The remaining notes are on the crystal's structure and ground state.", "Nearly all the compounds of Cm from which the hull is built are copies of like elements' compounds, so a missing competing phase is likelier than usual.", "The gap of a halide in r²SCAN+rVV10 is typically 25 to 35% too narrow, by our tests.", "With spin–orbit coupling a gap in r²SCAN+rVV10 is usually too narrow, so it needn't be nearer the real one than the gap without.", "r²SCAN+rVV10 can choose the wrong magnetic order, or give one to a crystal that really has none."], "caution": "Some of these results are doubtful; see the notes after them.", "values": {"electron_mass_mₑ": "over 50", "electron_masses_by_direction_mₑ": {"along b": "over 50", "at 7° from the normal to the ab plane": "over 50", "at 7° from a": "over 50"}, "electron_density_of_states_mass_mₑ": 33, "effective_density_of_conduction_states_at_300_K_per_cm3": 4.9e+21, "conduction_bottom_at": "Γ", "distance_to_the_next_conduction_band_of_its_spin_eV": 0.0, "hole_mass_mₑ": 2.0, "hole_masses_by_direction_mₑ": {"along c": 0.69, "along b": 27, "normal to the bc plane": 37}, "hole_density_of_states_mass_mₑ": 6.1, "effective_density_of_valence_states_at_300_K_per_cm3": 3.8e+20, "valence_top_at": "Γ", "distance_to_the_next_valence_band_of_its_spin_eV": 0.01}, "structure": {"cell": {"a": 15.493, "b": 6.435, "c": 7.124, "beta": 97.36}, "sites": [["Cm", "8f", 0.1116, 0.2116, 0.0822], ["Se", "4e", 0, 0.9241, 0.25], ["Cl", "8f", 0.0892, 0.3993, 0.4208], ["Cl", "8f", 0.2218, 0.0739, 0.8245]], "relaxed_in": "r²SCAN+rVV10", "starting_structure": "a guess, made by putting other elements into another crystal's structure, with its cell estimated from like compounds, by learned potentials and a fit to DFT's volumes"}, "ground_state": {"method": "r²SCAN+rVV10", "program": "dft", "energy_above_hull_meV_per_atom": 19, "magnetic_order": "antiferromagnetic"}, "notes_on_the_results": {"notes": ["Electrons, whose edge lies at Γ: 68 mₑ along b, 79 at 7° from the normal to the ab plane and 150 at 7° from a, with a harmonic mean of 89. Their density-of-states mass, with all bands and valleys, is 33.4 mₑ. At the edge's own wavevector, the next band of its spin lies 0.03 eV higher. Among the states within 0.1 eV of the edge, that vertical distance falls to zero.", "HSE06 puts the conduction bottom near k = (0.67, 0.4, 0.33), so the electrons' masses may differ from these."]}, "run_times": {"this_property": ["r²SCAN+rVV10 single point with band energies, 6 runs (14 atoms, 120 k-points, spin-polarised): from 1.9 min (bands at 1 k-point) to 9.4 min (bands at 320 k-points) on 16 vCPUs (Intel Xeon), summing to 29 min.", "BoltzTraP2, band interpolation and Boltzmann transport (14 atoms, 32 bands, 569 irreducible k-points): 9 s on 4 vCPUs (AMD EPYC).", "Together these used 7.7 vCPU-hours."]}}